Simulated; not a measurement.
{"series": "Single impacts of Ar at 75 eV on bare Mo(110), along the normal", "what_changes": "the aim", "about": "These values are gathered from the members' own records, and the series may have further members that aren't given here. A pair of members is compared in the methods that have both. The methods disagree on it if two put it in opposite orders, each by more than any stated margin, and it's otherwise too close to tell if one is within that margin. Signs are counted likewise. A percentage is null where the mean size is within the margin. Agreement between methods doesn't show that they're right.", "quantities": [{"quantity": "the share of its energy that the projectile takes away, in %", "methods_and_checks": ["Each value is from one trajectory of a neutral atom into a slab at rest, by Born–Oppenheimer dynamics in VASP in the functional that is named. In r²SCAN this method passed our check against measured scattering and trapping of noble gases on Pt and W, which doesn't test damage or sputtering. The periodic cells are small, which can change what leaves and the damage. Such cells were tested against much larger ones with Ar, on a learned potential. Where either cell lost an atom off its top, both lost as many in about 70%. The counts of broken bonds differed by 28% of their mean. Bonds are judged by distance."], "members": [{"member": "a point 0.1 Å from the highest Mo atom", "note": "In r²SCAN: The Ar is reflected, and keeps 16.51 eV (22.0% of its energy). Nothing else leaves within 701 fs. Once relaxed, atoms of the slab that have moved by over 1 Å: 3 Mo (the deepest began 2.1 Å beneath the host's top), of which 2 took a like atom's place. The furthest move is 2.64 Å. Bonds between its remaining atoms that are broken: 16 Mo–Mo. New ones: 10 Mo–Mo (2.66 to 3.21 Å). Its own record lists a doubt.", "r²SCAN": 22.0}, {"member": "a point 0.1 Å from the middle of the widest gap between the top atoms", "note": "In r²SCAN: The Ar is reflected, and keeps 2.27 eV (3.0% of its energy). Nothing else leaves within 703 fs. Once relaxed, atoms of the slab that have moved by over 1 Å: 1 Mo (it began level with the host's top). The furthest move is 13.51 Å. Bonds between its remaining atoms that are broken: 9 Mo–Mo. New ones: 3 Mo–Mo (2.38 to 2.83 Å). Its own record lists a doubt.", "r²SCAN": 3.0}, {"member": "point 1 of an evenly scattered sequence", "note": "In r²SCAN: The Ar is reflected, and keeps 2.37 eV (3.2% of its energy). Nothing else leaves within 392 fs. Once relaxed, atoms of the slab that have moved by over 1 Å: 6 Mo (the deepest began level with the host's top), of which 3 took a like atom's place. The furthest move is 2.80 Å. Bonds between its remaining atoms that are broken: 33 Mo–Mo. New ones: 16 Mo–Mo (2.51 to 3.13 Å). Its own record lists a doubt.", "r²SCAN": 3.2}]}, {"quantity": "the projectile's greatest depth beneath the host's highest atom, in Å", "methods_and_checks": ["Each value is from one trajectory of a neutral atom into a slab at rest, by Born–Oppenheimer dynamics in VASP in the functional that is named. In r²SCAN this method passed our check against measured scattering and trapping of noble gases on Pt and W, which doesn't test damage or sputtering."], "members": [{"member": "a point 0.1 Å from the highest Mo atom", "note": "Its own record lists a doubt.", "r²SCAN": -1.09}, {"member": "a point 0.1 Å from the middle of the widest gap between the top atoms", "note": "Its own record lists a doubt.", "r²SCAN": 1.13}, {"member": "point 1 of an evenly scattered sequence", "note": "Its own record lists a doubt.", "r²SCAN": 0.81}]}, {"quantity": "the greatest kinetic energy of any of the slab's atoms, in eV", "methods_and_checks": ["Each value is from one trajectory of a neutral atom into a slab at rest, by Born–Oppenheimer dynamics in VASP in the functional that is named. In r²SCAN this method passed our check against measured scattering and trapping of noble gases on Pt and W, which doesn't test damage or sputtering."], "members": [{"member": "a point 0.1 Å from the highest Mo atom", "note": "Its own record lists a doubt.", "r²SCAN": 54.37}, {"member": "a point 0.1 Å from the middle of the widest gap between the top atoms", "note": "Its own record lists a doubt.", "r²SCAN": 35.92}, {"member": "point 1 of an evenly scattered sequence", "note": "Its own record lists a doubt.", "r²SCAN": 23.69}]}, {"quantity": "the potential energy at the step with the greatest force on the projectile, in eV", "methods_and_checks": ["Single points in VASP on structures from one r²SCAN trajectory for each member, counted from the slab at rest and the projectile far away. All the methods share those structures, and what an impact leaves is partly chance, so their agreement doesn't make a jump between members a trend. No such energy has been checked against a measurement."], "members": [{"member": "a point 0.1 Å from the highest Mo atom", "note": "Its own record lists a doubt.", "r²SCAN": 54.2, "r²SCAN+rVV10": 54.02, "PBEsol": 52.87, "RPBE": 54.78}, {"member": "a point 0.1 Å from the middle of the widest gap between the top atoms", "note": "Its own record lists a doubt.", "r²SCAN": 44.98, "r²SCAN+rVV10": 44.73, "PBEsol": 43.27, "RPBE": 45.95}, {"member": "point 1 of an evenly scattered sequence", "note": "Its own record lists a doubt.", "r²SCAN": 33.66, "r²SCAN+rVV10": 33.46, "PBEsol": 32.42, "RPBE": 34.36}], "agreement": {"margin": 0.2, "all methods": {"on_each_member's_sign": {"agree": 3, "disagree": 0}, "on_each_pair's_order": {"agree": 3, "disagree": 0}}, "r²SCAN+rVV10 against r²SCAN": {"on_each_member's_sign": {"agree": 3, "disagree": 0}, "on_each_pair's_order": {"agree": 3, "disagree": 0}, "mean_difference": -0.21, "mean_absolute_difference_as_percent_of_the_mean_size": 0.5, "mean_absolute_difference_in_changes_between_members_as_percent_of_their_mean_size": 0.3}, "PBEsol against r²SCAN": {"on_each_member's_sign": {"agree": 3, "disagree": 0}, "on_each_pair's_order": {"agree": 3, "disagree": 0}, "mean_difference": -1.43, "mean_absolute_difference_as_percent_of_the_mean_size": 3.2, "mean_absolute_difference_in_changes_between_members_as_percent_of_their_mean_size": 2.3}, "RPBE against r²SCAN": {"on_each_member's_sign": {"agree": 3, "disagree": 0}, "on_each_pair's_order": {"agree": 3, "disagree": 0}, "mean_difference": 0.75, "mean_absolute_difference_as_percent_of_the_mean_size": 1.7, "mean_absolute_difference_in_changes_between_members_as_percent_of_their_mean_size": 1.9}}}, {"quantity": "the lasting energy of the relaxed slab and of all that left it, in eV", "methods_and_checks": ["Single points in VASP on structures from one r²SCAN trajectory for each member, counted from the slab at rest and the projectile far away. All the methods share those structures, and what an impact leaves is partly chance, so their agreement doesn't make a jump between members a trend. No such energy has been checked against a measurement. The periodic cells are small, which can change what leaves and the damage. Such cells were tested against much larger ones with Ar, on a learned potential. Where either cell lost an atom off its top, both lost as many in about 70%. The counts of broken bonds differed by 28% of their mean. Bonds are judged by distance."], "members": [{"member": "a point 0.1 Å from the highest Mo atom", "note": "One k-point couples the damage to its periodic images, so each method's value includes +0.54 eV, by which a shifted 2×2 mesh changes r²SCAN's on the same structures. Its own record lists a doubt.", "r²SCAN": 2.99, "r²SCAN+rVV10": 3.08, "PBEsol": 3.06, "RPBE": 2.81}, {"member": "a point 0.1 Å from the middle of the widest gap between the top atoms", "note": "One k-point couples the damage to its periodic images, so each method's value includes +0.52 eV, by which a shifted 2×2 mesh changes r²SCAN's on the same structures. Its own record lists a doubt.", "r²SCAN": 2.97, "r²SCAN+rVV10": 3.06, "PBEsol": 3.04, "RPBE": 2.79}, {"member": "point 1 of an evenly scattered sequence", "note": "One k-point couples the damage to its periodic images, so each method's value includes +0.53 eV, by which a shifted 2×2 mesh changes r²SCAN's on the same structures. Its own record lists a doubt.", "r²SCAN": 8.28, "r²SCAN+rVV10": 8.58, "PBEsol": 8.47, "RPBE": 7.5}], "agreement": {"margin": 0.3, "all methods": {"on_each_member's_sign": {"agree": 3, "disagree": 0}, "on_each_pair's_order": {"agree": 2, "disagree": 0, "too_close_to_tell": 1}}, "r²SCAN+rVV10 against r²SCAN": {"on_each_member's_sign": {"agree": 3, "disagree": 0}, "on_each_pair's_order": {"agree": 2, "disagree": 0, "too_close_to_tell": 1}, "mean_difference": 0.16, "mean_absolute_difference_as_percent_of_the_mean_size": 3.4, "mean_absolute_difference_in_changes_between_members_as_percent_of_their_mean_size": 4.0}, "PBEsol against r²SCAN": {"on_each_member's_sign": {"agree": 3, "disagree": 0}, "on_each_pair's_order": {"agree": 2, "disagree": 0, "too_close_to_tell": 1}, "mean_difference": 0.11, "mean_absolute_difference_as_percent_of_the_mean_size": 2.3, "mean_absolute_difference_in_changes_between_members_as_percent_of_their_mean_size": 2.3}, "RPBE against r²SCAN": {"on_each_member's_sign": {"agree": 3, "disagree": 0}, "on_each_pair's_order": {"agree": 2, "disagree": 0, "too_close_to_tell": 1}, "mean_difference": -0.38, "mean_absolute_difference_as_percent_of_the_mean_size": 8.0, "mean_absolute_difference_in_changes_between_members_as_percent_of_their_mean_size": 11.3}}}]}